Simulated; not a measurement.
{"series": "Pairs of a vacancy of O with a defect on a site of O in rock-salt MgO, at the charge 0", "what_changes": "the partner", "about": "These values are gathered from the members' own records, and the series may have further members that aren't given here. A pair of members is compared in the methods that have both. The methods disagree on it if two put it in opposite orders, each by more than any stated margin, and it's otherwise too close to tell if one is within that margin. Signs are counted likewise. A percentage is null where the mean size is within the margin. Agreement between methods doesn't show that they're right.", "quantities": [{"quantity": "the relaxation volume, in Å³", "methods_and_checks": ["Plane-wave PAW DFT, from supercells' stresses, with each method on its own lattice. Against measurements, and as a share of their mean size, HSE06 missed the volumes of 12 dopants in Si, Ge, GaAs and diamond by 20% on average, the pressure shifts of 16 levels in Si, Ge, GaAs and InP by 19%, and the traceless dipoles of 6 defects in Si and diamond by 26%, with every clear sign right. Most of those levels' shifts are largely the band's own. No other host was checked, and so no oxide or nitride."], "members": [{"member": "N on a site of O", "HSE06": 5.6, "DD-r²SCAN": 5.6, "r²SCAN": 5.6}, {"member": "a vacancy of O", "HSE06": 4.1, "DD-r²SCAN": 4.0, "r²SCAN": 4.1}], "agreement": {"margin": 0.7, "all methods": {"on_each_member's_sign": {"agree": 2, "disagree": 0}, "on_each_pair's_order": {"agree": 1, "disagree": 0}}, "DD-r²SCAN against HSE06": {"on_each_member's_sign": {"agree": 2, "disagree": 0}, "on_each_pair's_order": {"agree": 1, "disagree": 0}, "mean_difference": -0.05, "mean_absolute_difference_as_percent_of_the_mean_size": 1.0, "mean_absolute_difference_in_changes_between_members_as_percent_of_their_mean_size": 6.7}, "r²SCAN against HSE06": {"on_each_member's_sign": {"agree": 2, "disagree": 0}, "on_each_pair's_order": {"agree": 1, "disagree": 0}, "mean_difference": 0.0, "mean_absolute_difference_as_percent_of_the_mean_size": 0.0, "mean_absolute_difference_in_changes_between_members_as_percent_of_their_mean_size": 0.0}}}]}